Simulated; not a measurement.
{"title": "Ordered monolayers of R–SO₃H (R = 1H,1H,2H,2H-perfluorodecyl) on bare monoclinic HfO₂(-111)", "method": "Plane-wave PAW DFT in VASP 6.6.1, at 0 K with no vibrations. rev-vdW-DF2 relaxed the structures, and r²SCAN+rVV10, optB88-vdW and BEEF-vdW are single points on those. The three vdW-DFs use VASP's recommended PAW datasets at 500 eV, and r²SCAN+rVV10 harder ones at 600 eV. The single points have real-space projectors, a dipole correction and on a metal a finer mesh of k-points than the relaxations. Smearing is Gaussian, of 0.15 eV on a metal and otherwise 0.03, and energies are extrapolated to none. At each density, rigid molecules with extended chains were packed from random starts, the learned potential PET-MAD-S with D3 relaxed and varied the best of those, and DFT relaxed the lowest few. The free molecule is the lowest of up to four conformers, with its chain extended. A second search on the potential began from the lowest arrangements of the heads and their protons that it had found with ethyl tails.", "known_errors": "This kind of calculation missed our marks against measured monolayers, each of which was compared at its measured density, or else at the one with the lowest energy per molecule. For 33 layers the change of work function was off by 0.5 to 0.6 eV (69 to 87%, by the functional), mostly too negative, which is about as poor as guessing one value. Only 8 of those were measured from a clean face, and there rev-vdW-DF2 was off by 0.4 eV (56%). The tilts of 22 were off by 23° (109%), mostly too large. The thicknesses of 13 were off by 18%, and the densities of 18 by 19%, both mostly too small. The energies are unchecked. A second, harder search of 55 random layers found a packing over 0.1 eV lower for 3 of them, by up to 0.3 eV (16%). It moved their changes of work function, which depend strongly on the packing, by about 0.14 eV (12%) on average, and by up to 1.6 eV. Finer k-points moved 16 layers' energies by at most 0.02 eV (0.3% on average). The layer is a perfect crystal with at most three molecules in its cell, on a flat face. So small a cell can space the heads unevenly, which overstates a layer's crowding. A real layer has disordered chains, domains and pinholes, and may rebuild the face, as thiolates do on Cu, Ag and Au by binding adatoms. The search started from the stated form of the head, with acidic protons free to move, so another form may be lower. No barrier to forming the layer, or to its falling apart, was calculated. The energies leave out the entropy that a gas loses on binding, and any solvent, so they don't by themselves say which density forms. ", "face": {"name": "bare monoclinic HfO₂(-111)", "made": "The slab was cut from the bulk crystal, with 3 trilayers, of which the lowest is held. Its back is bare and relaxed. It keeps the lattice constants of r²SCAN+rVV10, and was relaxed again in each layer's own cell."}, "molecule": {"formula": "C₁₀H₅F₁₇O₃S", "smiles": "OS(=O)(=O)CCC(F)(F)C(F)(F)C(F)(F)C(F)(F)C(F)(F)C(F)(F)C(F)(F)C(F)(F)F", "R": "1H,1H,2H,2H-perfluorodecyl"}, "equation": "R–SO₃H → RSO₃* + H*", "notation": "* marks what is on the face, and a negative energy is downhill from the clean face and the gas. The H* is on one of the face's anions. A tilt is from the face's normal, and the thickness runs from the clean face's highest atom to each molecule's highest, both other than H, and is averaged over the cell's molecules. The change of work function is that of the vacuum level over the face, against that under the slab. It leaves out band bending.", "layers": [{"molecules_per_nm²": 3.44, "area_per_molecule_Å²": 29.1, "molecules_in_the_cell": 3, "k_points": "2×2", "energy_of_the_equation_per_molecule_eV": {"rev-vdW-DF2": -3.4, "r²SCAN+rVV10": -3.94, "optB88-vdW": -4.07, "BEEF-vdW": -3.15}, "energy_per_area_in_rev-vdW-DF2_eV_per_nm²": -11.7, "change_of_work_function_eV": {"rev-vdW-DF2": 0.43, "r²SCAN+rVV10": 0.49, "optB88-vdW": 0.44, "BEEF-vdW": 0.56}, "tilt_of_each_tail_degrees": [35, 35, 36], "thickness_Å": 13.6, "gauche_bonds_within_the_cell's_tails": 0, "each_molecule's_bonds_to_the_face_Å": ["O–Hf 2.17, O–Hf 2.28", "O–Hf 2.18, O–Hf 2.20", "O–Hf 2.29, O–Hf 2.35"], "packings_relaxed_with_the_potential": 478, "DFT's_other_packings_above_it_eV_per_molecule": [0.0, 0.13]}, {"molecules_per_nm²": 2.29, "area_per_molecule_Å²": 43.7, "molecules_in_the_cell": 1, "k_points": "3×3", "energy_of_the_equation_per_molecule_eV": {"rev-vdW-DF2": -3.73, "r²SCAN+rVV10": -4.23, "optB88-vdW": -4.27, "BEEF-vdW": -3.43}, "energy_per_area_in_rev-vdW-DF2_eV_per_nm²": -8.5, "change_of_work_function_eV": {"rev-vdW-DF2": -0.36, "r²SCAN+rVV10": -0.33, "optB88-vdW": -0.35, "BEEF-vdW": -0.26}, "tilt_of_each_tail_degrees": [53], "thickness_Å": 10.7, "gauche_bonds_within_the_cell's_tails": 0, "each_molecule's_bonds_to_the_face_Å": ["O–Hf 2.21, O–Hf 2.25"], "packings_relaxed_with_the_potential": 232, "DFT's_other_packings_above_it_eV_per_molecule": [0.07, 0.08]}], "between_the_densities": {"molecules_per_nm²_with_the_lowest_energy_per_molecule": {"rev-vdW-DF2": 2.29, "r²SCAN+rVV10": 2.29, "optB88-vdW": 2.29, "BEEF-vdW": 2.29}, "one_density_is_within_0.05_eV_of_the_lowest_in_every_method": true, "energy_of_each_added_molecule_eV": {"from 2.29 to 3.44 per nm²": {"rev-vdW-DF2": -2.8, "r²SCAN+rVV10": -3.3, "optB88-vdW": -3.7, "BEEF-vdW": -2.6}}, "note": "An added molecule's energy is a small difference between two layers, which magnifies their errors several times."}, "structure_of_one_layer": {"molecules_per_nm²": 3.44, "cell_Å": [[-11.87, 0.0, 0.0], [-0.66, -7.355, 0.0], [0.0, 0.0, 42.0]], "atoms_Å": ["O -10.21 -0.50 1.00 held", "O -1.94 -6.94 1.45 held", "O -1.88 -3.18 1.55 held", "Hf -8.69 -1.37 1.90 held", "O -4.37 -6.73 1.95 held", "Hf -2.47 -1.12 2.16 held", "Hf -6.28 -7.26 2.45 held", "O -4.49 -1.69 2.14 held", "Hf -5.69 -3.36 2.42 held", "O -0.44 -1.58 2.94 held", "O -6.84 -1.47 3.15 held", "O -9.62 -0.62 3.49 held", "O -2.54 -0.80 4.14", "O -5.89 -7.20 4.50", "O -6.03 -3.40 4.75", "Hf -0.78 -1.65 5.04", "O -2.04 -3.26 5.28", "Hf -6.55 -1.42 5.29", "Hf -9.60 -0.17 5.47", "O -8.49 -1.99 5.56", "Hf -4.14 -7.25 5.76", "O -4.46 -1.86 6.07", "O -5.32 -5.45 6.27", "O -1.72 -0.75 6.62", "O -6.49 -0.94 7.31", "O -9.30 -0.08 7.63", "O -3.74 0.09 7.88", "Hf -4.85 -1.98 8.15", "O -6.07 -3.56 8.37", "Hf -5.01 -5.37 8.46", "Hf -1.74 -0.51 8.63", "O -0.59 -2.27 8.65", "Hf -7.56 -0.17 8.94", "O -8.49 -2.12 8.88", "O -3.04 -2.04 9.06", "O -5.81 -1.08 9.78", "O -4.61 -4.18 1.00 held", "O -7.55 -3.26 1.45 held", "O -8.15 -6.86 1.55 held", "Hf -3.09 -5.05 1.90 held", "O -9.97 -3.05 1.95 held", "Hf -8.74 -4.80 2.16 held", "Hf -11.89 -3.58 2.45 held", "O -10.76 -5.37 2.14 held", "Hf -11.95 -7.04 2.42 held", "O -6.70 -5.26 2.94 held", "O -1.23 -5.15 3.15 held", "O -4.02 -4.29 3.49 held", "O -8.81 -4.45 4.13", "O -11.50 -3.51 4.51", "O -12.30 -7.08 4.73", "Hf -7.05 -5.33 5.05", "O -8.32 -6.93 5.20", "Hf -0.95 -5.10 5.29", "Hf -4.00 -3.88 5.50", "O -2.89 -5.69 5.50", "Hf -9.75 -3.58 5.75", "O -10.77 -5.53 6.05", "O -10.90 -1.74 6.27", "O -8.07 -4.48 6.62", "O -0.97 -4.78 7.37", "O -3.66 -3.95 7.65", "O -10.17 -3.70 7.85", "Hf -11.06 -5.65 8.19", "O -12.29 -7.24 8.63", "Hf -10.49 -1.69 8.40", "Hf -8.08 -4.12 8.65", "O -6.92 -5.95 8.67", "Hf -1.89 -3.79 8.90", "O -2.91 -5.75 9.43", "O -9.32 -5.68 9.31", "O -12.08 -4.75 9.86", "O -6.67 3.33 10.80", "S -5.71 2.43 11.49", "O -4.48 2.21 10.61", "O -6.27 1.19 11.96", "C -5.00 3.33 12.87", "C -5.97 4.29 13.57", "C -5.39 4.64 14.93", "F -5.42 3.53 15.75", "F -4.06 5.01 14.80", "C -6.12 5.82 15.65", "F -5.85 6.96 14.95", "F -7.47 5.59 15.58", "C -5.74 6.00 17.17", "F -6.24 4.94 17.86", "F -4.38 5.99 17.28", "C -6.29 7.32 17.84", "F -7.65 7.31 17.70", "F -5.79 8.40 17.17", "C -5.94 7.47 19.36", "F -4.58 7.49 19.49", "F -6.43 6.40 20.04", "C -6.51 8.78 20.03", "F -6.04 9.87 19.37", "F -7.87 8.76 19.93", "C -6.15 8.94 21.55", "F -4.79 9.04 21.68", "F -6.58 7.86 22.25", "C -6.77 10.21 22.24", "F -6.38 11.34 21.62", "F -8.12 10.15 22.25", "F -6.33 10.25 23.52", "H -4.65 2.53 13.54", "H -4.14 3.88 12.46", "H -6.10 5.20 12.97", "H -6.96 3.85 13.72", "O -10.52 -1.68 10.58", "S -9.58 -1.08 11.60", "O -8.36 -0.52 10.95", "O -9.31 -1.95 12.71", "C -10.46 0.35 12.19", "C -9.69 0.93 13.38", "C -10.40 2.16 13.93", "F -10.23 3.24 13.09", "F -11.76 1.95 14.00", "C -9.87 2.51 15.36", "F -10.12 1.42 16.14", "F -8.51 2.68 15.26", "C -10.49 3.77 16.05", "F -10.07 4.87 15.36", "F -11.85 3.70 15.97", "C -10.09 3.92 17.57", "F -8.73 3.89 17.66", "F -10.60 2.85 18.25", "C -10.62 5.23 18.25", "F -11.98 5.24 18.14", "F -10.11 6.30 17.59", "C -10.25 5.37 19.77", "F -10.73 4.29 20.46", "F -8.89 5.39 19.88", "C -10.82 6.67 20.45", "F -12.18 6.66 20.37", "F -10.35 7.76 19.80", "C -10.45 6.84 21.97", "F -10.99 5.84 22.71", "F -9.12 6.85 22.15", "F -10.96 8.02 22.39", "H -10.56 1.05 11.35", "H -11.46 0.00 12.47", "H -9.62 0.18 14.18", "H -8.67 1.22 13.09", "O -3.87 -1.66 11.73", "S -2.43 -1.83 11.65", "O -1.73 -0.71 10.92", "O -1.99 -3.18 11.16", "C -1.84 -1.69 13.32", "C -2.36 -0.37 13.90", "C -2.01 -0.25 15.37", "F -2.47 -1.34 16.07", "F -0.64 -0.22 15.53", "C -2.64 1.03 16.02", "F -2.25 2.13 15.28", "F -4.00 0.92 15.90", "C -2.27 1.27 17.52", "F -2.72 0.19 18.23", "F -0.91 1.33 17.62", "C -2.87 2.57 18.18", "F -4.23 2.50 18.08", "F -2.43 3.65 17.47", "C -2.48 2.76 19.69", "F -1.12 2.81 19.79", "F -2.94 1.69 20.40", "C -3.07 4.07 20.34", "F -2.56 5.15 19.68", "F -4.42 4.07 20.21", "C -2.73 4.23 21.87", "F -1.38 4.21 22.04", "F -3.29 3.20 22.57", "C -3.26 5.56 22.52", "F -2.72 6.65 21.93", "F -4.61 5.64 22.43", "F -2.91 5.56 23.83", "H -2.25 -2.56 13.86", "H -0.74 -1.77 13.31", "H -1.93 0.49 13.37", "H -3.46 -0.33 13.80", "H -11.64 -4.21 10.55", "H -5.42 -1.04 10.67", "H -2.97 -5.87 10.41"]}, "run_times": ["rev-vdW-DF2 relaxation of a molecule in VASP, with the learned potential PET-MAD-S choosing the steps, 3 runs (36 atoms): 554 to 1,291 s each on 32 vCPUs (AMD EPYC).", "single points of a molecule in VASP, in rev-vdW-DF2, optB88-vdW, BEEF-vdW (36 atoms): 1,272 s on 32 vCPUs (AMD EPYC).", "single points of a molecule in VASP, in r²SCAN+rVV10 (36 atoms): 409 s on 32 vCPUs (Intel Xeon).", "search over packings with the learned potential PET-MAD-S and D3, 6 runs (108 to 180 atoms): 970 to 1,980 s each on 32 vCPUs (AMD EPYC, Intel Xeon).", "rev-vdW-DF2 relaxation in VASP, with the learned potential PET-MAD-S choosing the steps, 9 runs (72 to 180 atoms): 515 to 8,360 s each on 32 vCPUs (AMD EPYC, Intel Xeon).", "single points in VASP, in rev-vdW-DF2, optB88-vdW, BEEF-vdW, 3 runs (72 to 180 atoms): 522 to 1,984 s each on 32 vCPUs (AMD EPYC).", "single points in VASP, in r²SCAN+rVV10, 4 runs (36 to 180 atoms): 738 to 2,740 s each on 32 vCPUs (AMD EPYC, Intel Xeon).", "single points in VASP, in rev-vdW-DF2, with spin, 2 runs (72 to 180 atoms): 632 to 1,833 s each on 32 vCPUs (AMD EPYC).", "search over packings with the learned potential PET-MAD-S and D3, 6 runs (48 to 72 atoms): 211 to 545 s each on 16 vCPUs (AMD EPYC, Intel Xeon).", "rev-vdW-DF2 relaxation in VASP, with the learned potential PET-MAD-S choosing the steps, 2 runs (36 atoms): 1,114 to 1,187 s each on 16 vCPUs (AMD EPYC, Intel Xeon).", "single points in VASP, in rev-vdW-DF2, optB88-vdW, BEEF-vdW (36 atoms): 1,134 s on 16 vCPUs (AMD EPYC)."]}